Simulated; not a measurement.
{"series": "Local modes of Si_Hf–Si_Hf in monoclinic HfO₂, by charge", "what_changes": "the charge", "about": "These values are gathered from the members' own records, and the series may have further members that aren't given here. A pair of members is compared in the methods that have both. The methods disagree on it if two put it in opposite orders, each by more than any stated margin, and it's otherwise too close to tell if one is within that margin. Signs are counted likewise. A percentage is null where the mean size is within the margin. Agreement between methods doesn't show that they're right.", "quantities": [{"quantity": "the harmonic wavenumber of the highest local vibrational mode of the defect's light atoms and their neighbours, in cm⁻¹", "methods_and_checks": ["Plane-wave PAW DFT in VASP, by finite displacements, in cells of 64 to 224 sites. Each method relaxes the defect itself, on one fixed lattice. A mode counts as local only outside the host's phonon bands, so a defect with none may still vibrate faster than one whose mode lies in a gap between them. Another method's value is for the mode that is highest in r²SCAN, though it may not be that method's own highest. It's r²SCAN's value times their ratio, which may be from a smaller cell or fewer k-points. A small v is a vacancy. For modes of heavier atoms, r²SCAN passed a check against 45 measured lines in semiconductors, with none in an oxide. It found no mode for one. Its harmonic values of the rest were 2.0% off on average and 9% at worst, and its changes between defects in one host were 8% off, with the right sign in 269 of the 270 that were over 3%. HSE06 was about 2% off, and PBEsol and RPBE 3 to 4% too low."], "members": [{"member": "-2", "note": "In r²SCAN it lies 11% above the host's phonon bands. The light atom with the largest share is Si (17%), which is nearest to O at 1.65 Å and O at 1.66 Å.", "r²SCAN": 910.0, "HSE06": 913.0, "PBEsol": 871.0, "RPBE": 867.0}, {"member": "0", "note": "In r²SCAN it lies 14% above the host's phonon bands. The light atom with the largest share is Si (16%), which is nearest to O at 1.65 Å and O at 1.66 Å.", "r²SCAN": 938.0, "HSE06": 938.0, "PBEsol": 897.0, "RPBE": 911.0}, {"member": "+1", "note": "In r²SCAN it lies 15% above the host's phonon bands. The light atom with the largest share is Si (17%), which is nearest to O at 1.64 Å and O at 1.66 Å.", "r²SCAN": 947.0, "HSE06": 947.0, "PBEsol": 909.0, "RPBE": 922.0}], "agreement": {"margin": 10.0, "all methods": {"on_each_member's_sign": {"agree": 3, "disagree": 0}, "on_each_pair's_order": {"agree": 2, "disagree": 0, "too_close_to_tell": 1}}, "HSE06 against r²SCAN": {"on_each_member's_sign": {"agree": 3, "disagree": 0}, "on_each_pair's_order": {"agree": 2, "disagree": 0, "too_close_to_tell": 1}, "mean_difference": 1.0, "mean_absolute_difference_as_percent_of_the_mean_size": 0.1, "mean_absolute_difference_in_changes_between_members_as_percent_of_their_mean_size": 8.1}, "PBEsol against r²SCAN": {"on_each_member's_sign": {"agree": 3, "disagree": 0}, "on_each_pair's_order": {"agree": 2, "disagree": 0, "too_close_to_tell": 1}, "mean_difference": -39.3, "mean_absolute_difference_as_percent_of_the_mean_size": 4.2, "mean_absolute_difference_in_changes_between_members_as_percent_of_their_mean_size": 8.1}, "RPBE against r²SCAN": {"on_each_member's_sign": {"agree": 3, "disagree": 0}, "on_each_pair's_order": {"agree": 2, "disagree": 0, "too_close_to_tell": 1}, "mean_difference": -31.7, "mean_absolute_difference_as_percent_of_the_mean_size": 3.4, "mean_absolute_difference_in_changes_between_members_as_percent_of_their_mean_size": 48.6}}}]}